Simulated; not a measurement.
{"series": "Core-level shifts of As in β-Ga₂O₃", "what_changes": "its site, its partner and the charge", "about": "These values are gathered from the members' own records, and the series may have further members that aren't given here. A pair of members is compared in the methods that have both. The methods disagree on it if two put it in opposite orders, each by more than any stated margin, and it's otherwise too close to tell if one is within that margin. Signs are counted likewise. A percentage is null where the mean size is within the margin. Agreement between methods doesn't show that they're right.", "quantities": [{"quantity": "its As 3d shift, against the line of As_Ga(+2) in the same crystal, in eV", "methods_and_checks": ["Each is a ΔSCF shift in VASP, with a whole core hole, on r²SCAN's structure in a cell of 170 sites, and is positive for a higher binding energy. A small v is a vacancy. This method missed its lab check: r²SCAN's shifts of hosts' atoms were a mean 56% off those measured for the same bonds at surfaces, at interfaces and in films, mostly too large at charged defects and too small at neutral ones, and its shifts of guests were 89% off. That of Si–H in silicon had the wrong sign, and no metal's line was checked. This PAW file for As freezes the shallow 3d shell that holds the hole, which can put its shifts off, above all beside O or F. "], "members": [{"member": "As_Ga(0)", "note": "The As has 6 O at 1.91 to 2.38 Å. The site of Ga that holds As is of kind 2 of 2, which has 6 O at 1.94 to 2.07 Å in the perfect crystal.", "r²SCAN": -2.66, "HSE06": -2.51, "PBEsol": -2.42}, {"member": "As_O(+1)", "note": "The As has 1 O at 1.94 Å and 3 Ga at 2.28 to 2.29 Å. The site of O that holds As is of kind 2 of 3, which has 3 Ga at 1.84 to 1.94 Å in the perfect crystal.", "r²SCAN": -3.75, "HSE06": -3.7, "PBEsol": -3.35}, {"member": "As_O(-1)", "note": "The As has 5 Ga at 2.25 to 2.73 Å and 4 O at 2.82 to 2.85 Å. The site of O that holds As is of kind 3 of 3, which has 3 Ga at 1.84 to 1.94 Å in the perfect crystal.", "r²SCAN": -6.81, "HSE06": -6.88, "PBEsol": -6.13}], "agreement": {"margin": 0.1, "all methods": {"on_each_member's_sign": {"agree": 3, "disagree": 0}, "on_each_pair's_order": {"agree": 3, "disagree": 0}}, "HSE06 against r²SCAN": {"on_each_member's_sign": {"agree": 3, "disagree": 0}, "on_each_pair's_order": {"agree": 3, "disagree": 0}, "mean_difference": 0.0433, "mean_absolute_difference_as_percent_of_the_mean_size": 2.0, "mean_absolute_difference_in_changes_between_members_as_percent_of_their_mean_size": 5.3}, "PBEsol against r²SCAN": {"on_each_member's_sign": {"agree": 3, "disagree": 0}, "on_each_pair's_order": {"agree": 3, "disagree": 0}, "mean_difference": 0.44, "mean_absolute_difference_as_percent_of_the_mean_size": 10.0, "mean_absolute_difference_in_changes_between_members_as_percent_of_their_mean_size": 10.6}}}]}